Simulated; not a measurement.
{"series": "Adsorption of the methylaluminium chlorides on Si₀.₅Ge₀.₅(100)-(2×1), with one Cl on each dimer atom", "what_changes": "the number of Cl", "about": "These values are gathered from the members' own records, and the series may have further members that aren't given here. A pair of members is compared in the methods that have both. The methods disagree on it if two put it in opposite orders, each by more than any stated margin, and it's otherwise too close to tell if one is within that margin. Signs are counted likewise. A percentage is null where the mean size is within the margin. Agreement between methods doesn't show that they're right.", "quantities": [{"quantity": "adsorption energy, in eV", "methods_and_checks": ["Plane-wave PAW DFT, with one adsorbate in a periodic slab's cell. A learned potential proposed the poses, r²SCAN+rVV10 relaxed the best, and the other functionals took its lowest structure, which they relaxed again on metals and left as it was elsewhere, so another form may be lower in them. Each value is for the lowest structure found in which the adsorbate stays whole, counted from the clean slab and the free adsorbate, and is negative for binding. A member that reacted in every start, or in effect in its lowest structure, is missing. Reactions weren't searched for and no barrier was calculated, so a member with no remark on a lower product may be only metastable too. Members can also differ in their cell, as each one's coverage shows, and unlike surfaces in their slab's thickness and in how fully they're ended."], "members": [{"member": "AlMe3", "note": "0.8 per nm²; Al partly bonded to the surface's Cl at 2.77 Å; counted from the monomer, though its vapour can be largely dimers; the search also met a lower product of a reaction, at -1.64 eV in r²SCAN+rVV10; its class is unchecked against measurements", "r²SCAN+rVV10": -0.43, "rev-vdW-DF2": -0.37, "RPBE-D3": -0.32, "HSE06-D3": -0.47, "ωB97M-V": -0.45}, {"member": "AlMe2Cl", "note": "0.8 per nm²; Al bonded to the surface's Cl at 2.44 Å; counted from the monomer, though its vapour can be largely dimers; the search also met a lower product of a reaction, at -1.50 eV in r²SCAN+rVV10; its class is unchecked against measurements", "r²SCAN+rVV10": -0.52, "rev-vdW-DF2": -0.47, "RPBE-D3": -0.3, "HSE06-D3": -0.58, "ωB97M-V": -0.6}, {"member": "AlCl3", "note": "0.8 per nm²; Al bonded to the surface's Cl at 2.36 Å; counted from the monomer, though its vapour can be largely dimers; its class is unchecked against measurements", "r²SCAN+rVV10": -0.62, "rev-vdW-DF2": -0.55, "RPBE-D3": -0.41, "HSE06-D3": -0.7, "ωB97M-V": -0.66}], "agreement": {"margin": 0.05, "all methods": {"on_each_member's_sign": {"agree": 3, "disagree": 0}, "on_each_pair's_order": {"agree": 2, "disagree": 0, "too_close_to_tell": 1}}, "rev-vdW-DF2 against r²SCAN+rVV10": {"on_each_member's_sign": {"agree": 3, "disagree": 0}, "on_each_pair's_order": {"agree": 3, "disagree": 0}, "mean_difference": 0.06, "mean_absolute_difference_as_percent_of_the_mean_size": 11.5, "mean_absolute_difference_in_changes_between_members_as_percent_of_their_mean_size": 10.5}, "RPBE-D3 against r²SCAN+rVV10": {"on_each_member's_sign": {"agree": 3, "disagree": 0}, "on_each_pair's_order": {"agree": 2, "disagree": 0, "too_close_to_tell": 1}, "mean_difference": 0.18, "mean_absolute_difference_as_percent_of_the_mean_size": 34.4, "mean_absolute_difference_in_changes_between_members_as_percent_of_their_mean_size": 57.9}, "HSE06-D3 against r²SCAN+rVV10": {"on_each_member's_sign": {"agree": 3, "disagree": 0}, "on_each_pair's_order": {"agree": 3, "disagree": 0}, "mean_difference": -0.06, "mean_absolute_difference_as_percent_of_the_mean_size": 11.5, "mean_absolute_difference_in_changes_between_members_as_percent_of_their_mean_size": 21.1}, "ωB97M-V against r²SCAN+rVV10": {"on_each_member's_sign": {"agree": 3, "disagree": 0}, "on_each_pair's_order": {"agree": 3, "disagree": 0}, "mean_difference": -0.0467, "mean_absolute_difference_as_percent_of_the_mean_size": 8.9, "mean_absolute_difference_in_changes_between_members_as_percent_of_their_mean_size": 31.6}}}]}